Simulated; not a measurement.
{"material": "Fm-3m CsF(100) on F-43m InSb(100)", "family": "junctions of semiconductors and insulators", "design": {"substrate": "InSb", "film": "CsF", "fit": 1}, "method": "One abrupt interface between two stoichiometric slabs in vacuum, at 0 K, with the film strained to the substrate. Indices are on the axes of each space group's standard setting. Each crystal was relaxed beforehand in r²SCAN+rVV10 in VASP. The learned potential PET-MAD ranked its faces and endings, and with D3 chose the arrangement, and but for magnetic metals and some other magnets set the film's thinning and inner displacements and each slab's far face, which DFT holds as they are. r²SCAN+rVV10 in our DFT code (PAW, 480 eV, dipole correction) relaxed up to 6 Å on each side of the interface, and the same atoms of each slab alone, for up to three pairs of endings. The values are those of the pair with the highest work of separation less the cost of its two cuts, which is the potential's less what the bare slabs gain in DFT. Band edges are those of the unstrained bulk crystals in HSE06, plus any spin–orbit shift from r²SCAN in VASP, lined up by the atoms' potentials in each slab's middle, and followed to the interface along any field there.", "check_against_measurements": {"summary": "The valence offsets were compared with published measurements on 103 pairs, whatever face was measured, and the conduction offsets on 40, many of them derived from measured gaps. They were 0.91 and 0.93 eV off (root mean square). Half of the valence offsets were within 0.38 eV, but 19 missed by over 1 eV, and the worst by 3.9 eV. Sorted afterwards, those with a face that is said to be made neutral by a partly filled plane, or with a warning of a field, did no better than predicting no change, and those with a gap of over 6 eV were about 1.2 eV off. The work and the dipole are unchecked. About a fifth of the library was added after this comparison: most of its magnets, ordered alloys and semimetals, every crystal of over 24 atoms, and those with Pr, Nd or a noble gas.", "properties": {"valence offset": {"bar": "missed, with a mean error in a change of 0.92 eV, against a bar of 0.35 and 1.76 for predicting no change", "least_change_taken_as_resolved": "0.95 eV"}, "conduction offset": {"bar": "missed, with a mean error in a change of 0.70 eV, against a bar of 0.35 and 1.42 for predicting no change", "least_change_taken_as_resolved": "0.95 eV"}}}, "known_limit": "Our DFT code often warns that a k-mesh, which is shifted off Γ, lacks the crystal's symmetry. For 107 bulk crystals with that warning, the HSE06 gaps were within 0.1 eV of VASP's. Its effect on the slabs is untested.", "warnings": ["Nothing tests how far the two crystals would react in time, or whether this interface could be grown. Other faces, endings or oxygen contents can give very different values."], "caution": "Some of these results are doubtful; see the notes after them.", "substrate": {"formula": "InSb", "space_group": "F-43m", "lattice_lengths_A": [6.528, 6.528, 6.528], "face": "(100)", "cells_in_the_ending": 2, "outer_planes_before_relaxing": "In, Sb₂ at 1.6 Å", "on_the_relaxed_bare_face": "each element's outermost atom lies at a depth of 0.0 Å for In and 0.1 Å for Sb", "hse06_gap_eV": 0.09, "r2scan_rvv10_gap_without_spin_orbit_coupling_eV": 0.09, "spin_orbit_coupling_included": true, "bare_ionisation_energy_eV": 4.43, "bare_electron_affinity_eV": 4.34}, "film": {"formula": "CsF", "space_group": "Fm-3m", "lattice_lengths_A": [5.951, 5.951, 5.951], "face": "(100)", "cells_in_the_ending": 1, "outer_planes_before_relaxing": "CsF, CsF at 3.0 Å", "on_the_relaxed_bare_face": "each element's outermost atom lies at a depth of 0.0 Å for Cs and 0.1 Å for F", "note": "The lattice lengths are the unstrained crystal's, and the bare levels the strained film's.", "hse06_gap_eV": 7.35, "r2scan_rvv10_gap_without_spin_orbit_coupling_eV": 6.09, "spin_orbit_coupling_included": true, "bare_ionisation_energy_eV": 6.79, "bare_electron_affinity_eV": -0.55}, "fit": "5 cells of CsF(100) on 4 of InSb(100), with [031] along [01-1], in 85.2 Å² and 126 atoms; the film is strained by −1.9% and −1.9% in the plane and +1.1% along its normal", "values": {"valence_offset_eV": -3.84, "conduction_offset_eV": 3.42, "work_of_separation_J_per_m2": 0.33, "shortest_distance_across_A": 2.14, "interface_dipole_eV": -1.47, "alignment": "straddling (type I), with the lower conduction edge in InSb and the higher valence edge in InSb"}, "standard_errors": {}, "definitions": {"valence_offset_eV": "The film's valence edge less the substrate's.", "conduction_offset_eV": "The film's conduction edge less the substrate's.", "work_of_separation_J_per_m2": "The energy to part the interface into two relaxed slabs, with the film still strained.", "shortest_distance_across_A": "The shortest distance between an atom of the substrate and one of the film.", "interface_dipole_eV": "How far joining raises the film's levels against the substrate's, from where a common vacuum level puts them."}, "search": ["the learned potential PET-MAD, with D3's dispersion, relaxed 32 placings of 2 pairs of endings, and has a work of separation of 0.35 J/m² for this one", "InSb(100) is made neutral by a partly filled outer plane, and ends, before relaxing and in 2 cells of its face, in In, Sb₂ at 1.6 Å", "CsF ends, before relaxing and in one cell of its face, in CsF, CsF at 3.0 Å"], "other_endings": ["in the same DFT with InSb ending in Sb, In₂ at 1.6 Å, which ranks 0.50 J/m² behind: valence offset −1.82 eV, conduction offset +5.44 eV, dipole −0.30 eV and work of separation 0.12 J/m², with a bare ionisation energy of 5.28 eV for InSb and F–Sb nearest across (its joined cell's furthest atom, of Sb, moved 0.77 Å)"], "bonding": "shortest distance across 2.14 Å (F–In, the film's atom first); contacts within 1.17 times their covalent radii and 0.7 Å of both atoms' shortest: F–In 1.2 per nm² at 2.14 Å, Cs–Sb 4.7 per nm² at 3.88–4.15 Å, Cs–In 1.2 per nm² at 3.94 Å", "structure": {"cell_A": [[0.0, 9.231, 0.0], [-9.231, 0.0, 0.0], [0.0, 0.0, 56.0]], "symbols": "In Sb Sb In In Sb Sb In In Sb Sb In In Sb Sb In In Sb Sb In In Sb Sb In In Sb Sb In In Sb Sb In In Sb Sb In In Sb Sb In In Sb Sb In In Sb Sb In In Sb Sb In In Sb Sb In Cs F Cs F Cs F Cs F Cs F Cs F Cs F Cs F Cs F Cs F Cs F Cs F Cs F Cs F Cs F Cs F Cs F Cs F Cs F Cs F Cs F Cs F Cs F Cs F Cs F Cs F Cs F Cs F Cs F Cs F Cs F Cs F Cs F Cs F Cs F", "substrate_atoms": 56, "positions_from_the_learned_potential_A": [[-2.29, 6.9, 7.21], [-0.36, 2.31, 7.18], [-8.83, 6.92, 7.18], [-9.23, 9.23, 8.88], [-9.23, 4.61, 8.88], [-6.92, 4.6, 10.53], [-2.3, 4.63, 10.54], [-2.31, 6.92, 12.15], [-2.31, 2.31, 12.15], [-9.23, 2.31, 13.78], [-9.23, 6.92, 13.78], [-0.0, 0.0, 15.41], [0.0, 4.62, 15.41], [-6.92, 4.62, 17.05], [-2.31, 4.62, 17.05], [-6.92, 2.31, 18.68], [-2.31, 2.31, 18.68], [-0.0, 2.31, 20.31], [0.0, 6.92, 20.31], [-0.0, 0.0, 21.94], [0.0, 4.62, 21.94], [-6.94, 4.62, 23.52], [-2.29, 4.61, 23.52], [-6.95, 2.38, 25.21], [-7.0, 6.87, 25.21], [-9.2, 1.95, 26.9], [-0.04, 7.31, 26.89], [-0.01, 4.63, 27.56], [-6.9, 2.29, 7.21], [-4.98, 6.92, 7.18], [-4.21, 2.31, 7.18], [-4.61, 4.61, 8.88], [-4.61, 9.23, 8.88], [-2.3, 9.22, 10.53], [-6.92, 0.01, 10.54], [-6.92, 2.31, 12.15], [-6.92, 6.92, 12.15], [-4.62, 6.92, 13.78], [-4.62, 2.31, 13.78], [-4.62, 4.62, 15.41], [-4.62, 0.0, 15.41], [-2.31, 0.0, 17.05], [-6.92, 0.0, 17.05], [-2.31, 6.92, 18.68], [-6.92, 6.92, 18.68], [-4.62, 6.92, 20.31], [-4.62, 2.31, 20.31], [-4.62, 4.62, 21.94], [-4.62, 0.0, 21.94], [-2.34, 0.01, 23.6], [-6.9, 0.0, 23.61], [-2.29, 6.86, 25.2], [-2.24, 2.37, 25.22], [-4.64, 6.56, 26.88], [-4.6, 2.69, 26.88], [-4.62, 0.01, 26.44], [-6.5, 3.68, 48.82], [-3.73, 2.75, 48.69], [-3.72, 2.76, 45.77], [-6.5, 3.68, 45.85], [-6.5, 3.68, 42.75], [-3.73, 2.75, 42.75], [-3.73, 2.75, 39.75], [-6.5, 3.68, 39.75], [-6.5, 3.68, 36.74], [-3.73, 2.75, 36.74], [-3.76, 2.77, 33.73], [-6.56, 3.69, 33.6], [-6.39, 3.62, 30.47], [-3.68, 2.8, 30.9], [-2.81, 5.52, 48.82], [-0.04, 4.6, 48.69], [-0.03, 4.61, 45.77], [-2.81, 5.53, 45.85], [-2.8, 5.52, 42.75], [-0.04, 4.6, 42.75], [-0.04, 4.6, 39.75], [-2.8, 5.52, 39.75], [-2.8, 5.52, 36.74], [-0.04, 4.6, 36.74], [-0.04, 4.62, 33.64], [-2.75, 5.53, 33.6], [-2.9, 5.59, 30.47], [-0.04, 4.62, 29.68], [-4.65, 9.21, 48.82], [-1.89, 8.29, 48.69], [-1.87, 8.3, 45.77], [-4.65, 9.22, 45.85], [-4.65, 9.22, 42.75], [-1.88, 8.29, 42.75], [-1.88, 8.29, 39.75], [-4.65, 9.22, 39.75], [-4.65, 9.22, 36.74], [-1.88, 8.29, 36.74], [-1.88, 8.33, 33.74], [-4.66, 9.22, 33.65], [-4.65, 9.22, 30.58], [-1.88, 8.28, 30.89], [-0.96, 1.83, 48.82], [-7.42, 0.91, 48.69], [-7.41, 0.91, 45.77], [-0.96, 1.84, 45.85], [-0.96, 1.83, 42.75], [-7.42, 0.91, 42.75], [-7.42, 0.91, 39.75], [-0.96, 1.83, 39.75], [-0.96, 1.83, 36.74], [-7.42, 0.91, 36.74], [-7.42, 0.9, 33.75], [-0.95, 1.9, 33.68], [-0.99, 1.76, 30.64], [-7.42, 0.95, 30.88], [-8.34, 7.37, 48.82], [-5.58, 6.45, 48.69], [-5.57, 6.45, 45.77], [-8.34, 7.38, 45.85], [-8.34, 7.37, 42.75], [-5.57, 6.45, 42.75], [-5.57, 6.45, 39.75], [-8.34, 7.37, 39.75], [-8.34, 7.37, 36.74], [-5.57, 6.45, 36.74], [-5.53, 6.43, 33.73], [-8.35, 7.33, 33.69], [-8.3, 7.46, 30.66], [-5.61, 6.42, 30.89]], "relaxed_positions_A": [[-2.29, 6.9, 7.21], [-0.36, 2.31, 7.18], [-8.83, 6.92, 7.18], [-9.23, 9.23, 8.88], [-9.23, 4.61, 8.88], [-6.92, 4.6, 10.53], [-2.3, 4.63, 10.54], [-2.31, 6.92, 12.15], [-2.31, 2.31, 12.15], [-9.23, 2.31, 13.78], [-9.23, 6.92, 13.78], [0.0, 0.0, 15.41], [0.0, 4.62, 15.41], [-6.92, 4.62, 17.05], [-2.31, 4.62, 17.05], [-6.92, 2.31, 18.68], [-2.31, 2.31, 18.68], [0.0, 2.31, 20.31], [0.0, 6.92, 20.31], [0.0, 0.0, 21.94], [0.0, 4.62, 21.94], [-6.94, 4.63, 23.55], [-2.29, 4.61, 23.55], [-6.94, 2.35, 25.22], [-7.0, 6.9, 25.23], [-9.19, 1.92, 26.94], [-0.04, 7.32, 26.94], [-0.01, 4.62, 27.57], [-6.9, 2.29, 7.21], [-4.98, 6.92, 7.18], [-4.21, 2.31, 7.18], [-4.61, 4.61, 8.88], [-4.61, 9.23, 8.88], [-2.3, 9.22, 10.53], [-6.92, 0.01, 10.54], [-6.92, 2.31, 12.15], [-6.92, 6.92, 12.15], [-4.62, 6.92, 13.78], [-4.62, 2.31, 13.78], [-4.62, 4.62, 15.41], [-4.62, 0.0, 15.41], [-2.31, 0.0, 17.05], [-6.92, 0.0, 17.05], [-2.31, 6.92, 18.68], [-6.92, 6.92, 18.68], [-4.62, 6.92, 20.31], [-4.62, 2.31, 20.31], [-4.62, 4.62, 21.94], [-4.62, 0.0, 21.94], [-2.32, 0.0, 23.59], [-6.91, 0.0, 23.59], [-2.3, 6.89, 25.21], [-2.23, 2.34, 25.23], [-4.65, 6.52, 26.93], [-4.59, 2.71, 26.93], [-4.62, 0.0, 26.77], [-6.5, 3.68, 48.81], [-3.73, 2.76, 48.68], [-3.72, 2.77, 45.76], [-6.5, 3.69, 45.84], [-6.5, 3.68, 42.74], [-3.73, 2.76, 42.74], [-3.73, 2.76, 39.74], [-6.5, 3.68, 39.74], [-6.5, 3.68, 36.73], [-3.73, 2.76, 36.73], [-3.76, 2.78, 33.75], [-6.55, 3.69, 33.62], [-6.4, 3.63, 30.55], [-3.69, 2.79, 30.92], [-2.81, 5.53, 48.81], [-0.04, 4.61, 48.68], [-0.03, 4.61, 45.76], [-2.81, 5.54, 45.84], [-2.8, 5.53, 42.74], [-0.04, 4.61, 42.74], [-0.04, 4.61, 39.74], [-2.8, 5.53, 39.74], [-2.8, 5.53, 36.73], [-0.04, 4.61, 36.73], [-0.04, 4.61, 33.71], [-2.75, 5.53, 33.62], [-2.89, 5.58, 30.55], [-0.03, 4.62, 29.71], [-4.65, 9.22, 48.81], [-1.89, 8.3, 48.68], [-1.87, 8.31, 45.76], [-4.65, 9.23, 45.84], [-4.65, 9.22, 42.74], [-1.88, 8.3, 42.74], [-1.88, 8.3, 39.74], [-4.65, 9.22, 39.74], [-4.65, 9.22, 36.73], [-1.88, 8.3, 36.73], [-1.88, 8.32, 33.76], [-4.65, 9.22, 33.7], [-4.65, 9.22, 30.71], [-1.88, 8.27, 30.91], [-0.96, 1.84, 48.81], [-7.42, 0.91, 48.68], [-7.41, 0.92, 45.76], [-0.96, 1.84, 45.84], [-0.96, 1.84, 42.74], [-7.42, 0.91, 42.74], [-7.42, 0.91, 39.74], [-0.96, 1.84, 39.74], [-0.96, 1.84, 36.73], [-7.42, 0.91, 36.73], [-7.42, 0.9, 33.76], [-0.96, 1.89, 33.69], [-1.0, 1.75, 30.69], [-7.41, 0.95, 30.91], [-8.34, 7.37, 48.81], [-5.58, 6.45, 48.68], [-5.57, 6.46, 45.76], [-8.34, 7.38, 45.84], [-8.34, 7.38, 42.74], [-5.57, 6.45, 42.74], [-5.57, 6.45, 39.74], [-8.34, 7.38, 39.74], [-8.34, 7.38, 36.73], [-5.57, 6.45, 36.73], [-5.54, 6.44, 33.75], [-8.35, 7.33, 33.7], [-8.29, 7.47, 30.7], [-5.61, 6.43, 30.92]], "largest_force_eV_per_A": 0.035}, "notes_on_the_results": {"warnings": ["InSb's bare levels, and so the dipole, are those of its partly filled plane, and may be far from a real surface's. So may the line-up, where the crystals hardly bond.", "r²SCAN inverts InSb's bands, at least with spin–orbit coupling, so its shifts are those of its p and s levels at Γ, which were told apart once beforehand. Its edges are less sure for that.", "The joined cell has rearranged, moving an atom of In in InSb by 1.7 Å, and another search could end elsewhere.", "Alone, the slab of InSb has rearranged, moving an atom of In by 1.4 Å, much as in the joined cell. Its bare levels are that slab's, and the work is measured against it."]}, "run_times": ["structure search with the learned potential PET-MAD and D3 (126 atoms): 219 s on 16 vCPUs (AMD EPYC).", "r²SCAN+rVV10 potentials and edges of a bulk crystal in our DFT code, 2 runs (2 atoms): 5 to 6 s each on 16 vCPUs (AMD EPYC).", "HSE06 band edges of a bulk crystal in our DFT code, 2 runs (2 atoms): 6 s each on 16 vCPUs (AMD EPYC).", "r²SCAN+rVV10 relaxation of a slab in our DFT code, 5 runs (56 to 126 atoms): 27 to 559 s each on 16 vCPUs (AMD EPYC).", "r²SCAN+rVV10 single point of a slab in our DFT code, 5 runs (56 to 126 atoms): 27 to 143 s each on 16 vCPUs (AMD EPYC, Intel Xeon)."]}